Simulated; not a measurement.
{"formula": "LaAlBi2", "space_group": "P6/mmm", "property": "orbital make-up of the electronic states", "method": {"name": "r²SCAN+rVV10, with Löwdin's projections of the states", "program": "our DFT code", "known_error": "In our tests on 61 crystals, our DFT code and VASP agreed within 0.05 eV on a centre and 1 point on a share nine times in ten, but another choice of orbitals often changes a share by 10 to 60% of itself, and typically moves a centre by 0.1 eV, or by 0.3 for an early metal's d and 0.7 for a metal's p."}, "notes": ["Our DFT code projects the states on free atoms' orbitals, made orthogonal by Löwdin's method, and our own script averages over energy, so counts and shares are approximate.", "A shell's centre is the mean energy of the middle 80% of its filled states, over all its element's atoms, and its marks are the means around their 10% and 90% points. Its count includes its share of the bonds, so a formally empty shell has one too.", "Energies are from the Fermi level, and states are counted down to −12 eV, or −17 for La 5d, Al 3p, Bi 6s and Bi 6p. A shell may have gaps between its marks, so its centre is a mean and needn't be a level. Weight in a distant band can pull a mark far out, and the centre too.", "Densities of states are of both spins, and are converged to about 5%, except beside narrow peaks and in dips. Those at the Fermi level are averaged over about 0.1 eV, so beside a steep edge they take in its tail.", "The rest of the states lies in shells that aren't named, such as most elements' outer s, or in no orbital, as between the atoms. Most metals' empty p shells aren't projected on, so their neighbours' counts and shares take in part of that weight.", "The d shell of La is wide enough to take in part of the neighbours' states, so its weight in the filled states and at the Fermi level can be too high.", "The f shell of La is empty in the free atom, so its count is mixed in from other states, and its weight in the filled states and at the Fermi level depends much on the projection.", "These states are calculated without spin–orbit coupling, which would split Bi 6p."], "values": {"filled_shells": {"La 5d": {"electrons_per_atom": 2.1, "centre_eV": -2.11, "lower_mark_eV": null, "upper_mark_eV": -0.8}, "La 4f": {"electrons_per_atom": 0.2, "centre_eV": -1.24, "lower_mark_eV": -4.1, "upper_mark_eV": -0.3}, "Al 3p": {"electrons_per_atom": 2.0, "centre_eV": null, "lower_mark_eV": null, "upper_mark_eV": -0.8}, "Bi 6s": {"electrons_per_atom": 1.7, "centre_eV": -10.67, "lower_mark_eV": -12.0, "upper_mark_eV": -7.3}, "Bi 6p": {"electrons_per_atom": 3.3, "centre_eV": -2.2, "lower_mark_eV": -4.9, "upper_mark_eV": -0.7}}, "states_at_the_fermi_level_per_eV_per_atom": 0.26, "mean_states_per_eV_per_atom_in_ranges_from_the_fermi_level": {"−1.5 to 0 eV": 0.69, "−0.3 to 0 eV": 0.3, "0 to 0.3 eV": 0.17, "0 to 1.5 eV": 0.34}, "shares_at_the_fermi_level_percent": {"Bi 6p": 51, "Al 3p": 21, "La 5d": 12, "La 4f": 5, "Bi 6s": 3, "the rest": 7}, "states_at_the_fermi_level_per_eV_per_atom_of_its_element": {"La 5d": 0.13, "La 4f": 0.054, "Al 3p": 0.22, "Bi 6s": 0.018, "Bi 6p": 0.27}}, "structure": {"cell": {"a": 13.76, "c": 4.336}, "sites": [["La", "6l", 0.2266, 0.4532, 0], ["Al", "6j", 0.185, 0, 0], ["Bi", "1b", 0, 0, 0.5], ["Bi", "2d", "1/3", "2/3", 0.5], ["Bi", "3f", 0.5, 0, 0], ["Bi", "6k", 0.3258, 0, 0.5]], "relaxed_in": "r²SCAN+rVV10", "starting_structure": "a guess, made by putting other elements into another crystal's structure, and relaxing or resizing it with learned potentials"}, "ground_state": {"method": "r²SCAN+rVV10", "program": "our DFT code", "energy_above_hull_meV_per_atom": 42, "magnetic_order": "none"}, "notes_on_the_results": {"notes": ["Part of Al 3p lies far down, among the s bands, which pull its lower mark down to −9.3 eV, and can pull its centre too, which comes out at −3.17 eV, so neither is given as a value.", "Part of La 5d lies far down, among the s bands, which pull its lower mark down to −7.9 eV, so that isn't given as a value.", "Within 1.5 eV of the Fermi level the density of states, per eV and atom and averaged over about 0.1 eV, is highest (1.11) at −1.15 eV. It stays above half of that from −2.88 to −0.68 eV, which reaches beyond those 1.5 eV. Within 1.5 eV of the Fermi level it is lowest (0.14) at +0.20 eV."]}, "run_times": {"this_property": ["Our DFT code, r²SCAN+rVV10 single point with density of states (24 atoms, 72 k-points, 540-point k-mesh for the density of states): 65 s on 16 vCPUs (Intel Xeon)."]}}